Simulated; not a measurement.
{"reaction": "Mo(CH2CHCH2)4 + Al(CH3)3 → Mo(CH2CHCH2)3(CH3) + Al(CH2CHCH2)(CH3)2", "what": "Exchange of ligands in the gas: CH2CHCH2 on Mo changes places with CH3 on the Al of Al(CH3)3.", "abbreviations": {"CH2CHCH2": "allyl"}, "about": "One reaction of two uncharged molecules in the gas. The first is a precursor for atomic layer or chemical vapour deposition, a fragment of one or the product of its earlier exchanges, and the other a co-reactant, etchant, by-product or radical that it may meet. Such reactions run where doses overlap, and are only analogues of those on a surface. The reaction was listed by rule, so the same pair may react faster in another way, and its molecules may never have been made. Each is taken as a monomer, though some, such as BH3 and many of Al's, dimerise. Formulas show which atoms are joined, and no multiple bonds.", "method": {"program": "PySCF 2.15.1, in Gaussian basis sets with density fitting. Elements beyond Kr have scalar-relativistic core potentials, and lighter ones no relativity.", "search": "The learned potential OrbMol-v2 searched each molecule's shapes, conformers and spins. It sought the path from random guesses with the bonds half made, and by drawing the free molecules together, and followed each saddle down on both sides. Isomers of one complex are taken to interconvert freely.", "structures": "The lowest few forms of each molecule and the lowest path's saddles were relaxed in ωB97X-D3(BJ), in def2-TZVP with def2-SVP on C and H. So were that path's intermediates, and the reactants' complex and the deepest one where the potential binds them by over 34 kJ/mol, in one whole spin. That functional also gave the harmonic vibrations (by finite differences), the dipoles, the Mayer bond orders and the Hirshfeld charges, whose free atoms are spherical, spin-restricted Hartree–Fock ones.", "energies": "Single points on those structures in def2-TZVPD, with no counterpoise correction. ωB97M-V is the main method, and each molecule has the spin that is lowest in it. Open shells are unrestricted, and so is a singlet saddle, pair's complex or molecule with a partly filled d shell, where ωB97X-D3(BJ) finds that lower. Those states were tested for stability only in that functional, from which the others start. The d⁰ molecules of Cr, Ru and Os were tested too, unless a doubt says otherwise, but are taken as open shells only where all four functionals prefer that by 8 kJ/mol or more, since exact exchange favours it. Other singlet molecules are restricted and untested. r²SCAN has no exact exchange, and usually puts barriers too low. Spin–orbit coupling is left out, but for the levels of free O, OH and halogen atoms, which are from separate first-order PBE0 runs in our DFT code.", "thermal_terms": "Ideal gases at 1 bar, of rigid rotors with unscaled harmonic vibrations, each in one conformer. The entropy of modes under about 100 cm⁻¹ is damped by Grimme's formula. All the methods share these terms.", "rates": "Transition-state theory from the free reactants over each saddle, with Eckart's tunnelling. That is in series with their meeting, as hard spheres 5 Å across, and with the products' parting, by detailed balance with such a meeting (or for a single product, with its falling apart at kT/h). They're forward rates, in the limit of high pressure, with any complex in a steady state. An error of 10 kJ/mol changes one eightfold at 300 °C. The shared entropies' error can be tenfold too, and isn't in the spread."}, "known_errors": ["Against measurements on small molecules, ωB97M-V missed three of our five marks. Its reaction enthalpies are off by 7 kJ/mol on average (8%) in 27 cases with no transition metal, which passed, and by 20 (24%) in 14 with one, which missed. Its 16 rates of abstraction are off threefold on average, which passed. Its 12 other rates are off twentyfold, and their changes between like cases by 106%, which missed. The worst are its only two of transition metals: Ti(NMe2)4 with NH3 is ten million times too slow, for no known reason, and Fe(CO)4 with H2, which changes spin, 20,000 times too fast. Its 20 activation energies are off by 7 kJ/mol (42%), which missed. In that order CCSD(T), which lacks that Ti case, is off by 6%, 16%, elevenfold, eightfold and 21%. Four more cases have no calculated rate. Nearly all the rates are of silanes and germanes, and none is of Mo, W, Ru, Rh or Ir, nor of an exchange between centres, a silylation, an addition to an oxo or a transfer of O.", "In 47 random cases with a rate, most of them small, a separate search from other random starts gave one over ten times higher in 1 (2%), by 300,000 times, and over ten times lower in 2.", "DFT refines only the potential's lowest saddle for a stage, unless that fails. "], "molecules": {"Mo(CH2CHCH2)4": {"spin": "singlet", "reacting_bonds": ["Mo–C 2.29 Å, order 0.52; summed over that group's 3 donor atoms, 1.93"], "charges_e": ["Mo +0.48"], "dipole_D": 0.01, "symmetry_number": 4}, "Al(CH3)3": {"spin": "singlet", "reacting_bonds": ["Al–C 1.96 Å, order 1.05"], "dipole_D": 0.01, "symmetry_number": 6}, "Mo(CH2CHCH2)3(CH3)": {"spin": "singlet", "reacting_bonds": ["Mo–C 2.15 Å, order 1.09"], "charges_e": ["Mo +0.54"], "dipole_D": 1.16, "symmetry_number": 1}, "Al(CH2CHCH2)(CH3)2": {"spin": "singlet", "reacting_bonds": ["Al–C 2.00 Å, order 0.89; summed over that group's 3 donor atoms, 1.48"], "charges_e": ["Al +0.49"], "dipole_D": 0.7, "symmetry_number": 1}}, "reaction_enthalpy_at_298_K_kJ_mol": {"ωB97M-V": 73.7, "PW6B95-D3(BJ)": 80.4, "PBE0-D3(BJ)": 69.6, "r²SCAN-D4": 61.6, "range": "18.8 kJ/mol, 26% of their mean size", "signs": "agree"}, "of_which_zero_point_kJ_mol": -7.2, "reaction_entropy_at_298_K_J_mol_K": 42.3, "ωB97M-V_reaction_free_energy_at_1_bar_kJ_mol": {"100 °C": 57.6, "200 °C": 52.8, "300 °C": 47.8, "400 °C": 42.7}, "paths": [{"whole_spin": "singlet", "tries": 272, "path": "The lowest found. A lower one may exist.", "stages": [{"imaginary_mode_cm-1": "436i", "enthalpy_over_the_free_reactants_at_298_K_kJ_mol": {"ωB97M-V": 85.0, "PW6B95-D3(BJ)": 73.1, "PBE0-D3(BJ)": 69.8, "r²SCAN-D4": 63.2, "range": "21.8 kJ/mol, 30% of their mean size", "signs": "agree"}, "of_which_zero_point_kJ_mol": 0.6, "entropy_at_298_K_J_mol_K": -171.9, "parting": ["Mo–C 2.71 Å, order 0.44; summed over that group's 3 donor atoms, 0.57", "Al–C 2.08 Å, order 0.72"], "forming": ["Mo–C 2.44 Å, order 0.61", "Al–C 2.13 Å, order 0.63; summed over that group's 3 donor atoms, 0.77"], "charge_on_the_first_reactants_atoms_e": 0.15, "structure_Å": "Mo 0.00 0.00 0.00; C 0.24 -1.27 -1.88; H 1.15 -1.86 -1.82; H -0.63 -1.83 -2.22; C 0.31 0.11 -2.23; H -0.54 0.58 -2.73; C 1.33 0.92 -1.70; H 2.34 0.54 -1.59; H 1.25 1.99 -1.86; C -1.31 -0.04 1.85; H -1.01 0.57 2.72; H -2.33 0.14 1.52; C -0.71 -1.31 1.74; H 0.04 -1.60 2.47; C -0.80 -2.10 0.58; H -0.13 -2.97 0.51; H -1.71 -2.20 0.01; C 1.99 -1.04 0.36; H 1.95 -2.11 0.62; H 2.70 -0.82 -0.43; C 1.79 -0.13 1.43; H 1.55 -0.50 2.42; C 1.60 1.23 1.19; H 1.24 1.84 2.02; H 2.17 1.77 0.43; C -3.31 2.13 -1.92; H -3.01 1.88 -2.95; H -4.19 2.79 -1.85; C -3.23 1.10 -0.96; H -3.73 1.32 -0.01; C -2.51 -0.09 -1.02; H -2.85 -0.84 -0.30; H -2.28 -0.48 -2.02; Al -1.92 3.58 -1.21; C -2.88 4.85 -0.05; H -3.58 5.49 -0.63; H -2.19 5.53 0.48; H -3.48 4.34 0.72; C -0.92 4.23 -2.79; H -1.57 4.78 -3.49; H -0.10 4.92 -2.50; H -0.46 3.40 -3.36; C -0.72 2.33 -0.07; H -1.40 2.26 0.78; H 0.19 2.91 0.03; H -0.89 1.72 -0.97"}], "lowest_complexes_found": [{"what": "the reactants' complex", "enthalpy_over_the_free_reactants_at_298_K_kJ_mol": {"ωB97M-V": -35.3, "PW6B95-D3(BJ)": -35.2, "PBE0-D3(BJ)": -36.2, "r²SCAN-D4": -35.2, "range": "1.0 kJ/mol, 3% of their mean size", "signs": "agree"}, "entropy_at_298_K_J_mol_K": -159.3, "parting": ["Mo–C 2.27 Å, order 0.51; summed over that group's 3 donor atoms, 1.77", "Al–C 1.97 Å, order 1.06"], "forming": ["Mo–C 5.21 Å, order 0.00", "Al–C 2.51 Å, order 0.24; summed over that group's 3 donor atoms, 0.33"], "charge_on_the_first_reactants_atoms_e": 0.22}]}], "rates": {"°C": [100, 200, 300, 400], "log10_rate_constant_cm3_per_molecule_and_s": {"ωB97M-V": [-27.3, -24.6, -22.7, -21.4], "PW6B95-D3(BJ)": [-25.6, -23.3, -21.7, -20.5], "PBE0-D3(BJ)": [-25.2, -22.9, -21.4, -20.3], "r²SCAN-D4": [-24.2, -22.2, -20.8, -19.8], "range": [3.1, 2.4, 1.9, 1.6]}, "ωB97M-V_log10_chance_per_collision": [-17.7, -15.1, -13.3, -12.0], "ωB97M-V_limited_at_300_°C_by": "a saddle", "ωB97M-V_tunnelling_factor_at_the_highest_saddle": [1.1, 1.1, 1.1, 1.0]}, "doubts": ["Some of these results are doubtful; see the notes after them."], "notes_on_the_results": {"doubts": ["On the potential the singlet saddle's descent towards the reactants stops in a strained form, about 100 kJ/mol over them. The way between the two wasn't sought, so the barrier may be higher."]}, "run_times": ["search over shapes, conformers and spins, with the learned potential OrbMol-v2, 2 runs (29 to 33 atoms): 248 to 469 s each on 16 vCPUs (AMD EPYC).", "ωB97X-D3(BJ) relaxations and vibrations, and single points in four functionals, in PySCF (33 atoms): 3,839 s on 16 vCPUs (AMD EPYC).", "search over shapes, conformers and spins, with the learned potential OrbMol-v2, 2 runs (13 to 17 atoms): 26 to 109 s each on 4 vCPUs (AMD EPYC).", "ωB97X-D3(BJ) relaxations and vibrations, and single points in four functionals, in PySCF (13 atoms): 320 s on 4 vCPUs (AMD EPYC).", "ωB97X-D3(BJ) relaxations and vibrations, and single points in four functionals, in PySCF, 2 runs (17 to 29 atoms): 401 to 6,237 s each on 8 vCPUs (AMD EPYC).", "search for a reaction's path, with the learned potential OrbMol-v2 (46 atoms): 6,873 s on 16 vCPUs (AMD EPYC).", "ωB97X-D3(BJ) saddle search and vibrations, and single points in four functionals, in PySCF (46 atoms): 11,216 s on 32 vCPUs (AMD EPYC).", "ωB97X-D3(BJ) relaxation of a complex, its vibrations, and single points in four functionals, in PySCF (46 atoms): 15,084 s on 32 vCPUs (AMD EPYC).", "search for a reaction's path, with the learned potential OrbMol-v2 (46 atoms): 5,956 s on 32 vCPUs (AMD EPYC)."]}